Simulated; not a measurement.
{"formula": "Y5ZnSi2", "space_group": "I4/mcm", "property": "magnetic ground state among collinear orders", "method": {"name": "r²SCAN", "program": "dft", "known_error": "On metals with no moment on V to Ni or in an f shell in our tests, it told rightly whether a magnet has a net moment or is an antiferromagnet in 4 of 7, gave moments to 7 of 18 that have no magnetic order, and made weak magnets' moments several times too large. Its competing phases and elements may have used any of our builds. Put on one zero, their energies agreed within 0.13 meV per atom in nine of ten, but about one magnetic run in fifty ended in another state."}, "structure": {"cell": {"a": 7.519, "c": 14.173}, "sites": [["Y", "4c", 0, 0, 0], ["Y", "16l", 0.1731, 0.6731, 0.1422], ["Zn", "4a", 0, 0, 0.25], ["Si", "8h", 0.3782, 0.8782, 0]], "relaxed_in": "r²SCAN", "starting_structure": "a guess, made by putting other elements into a known structure and scaling its cell"}, "values": {"magnetic_order": "none", "kind_of_order_is_decided_in_this_method": true, "net_moment_μB_per_formula_unit": 0.0}, "ground_state": {"method": "r²SCAN", "program": "dft", "energy_above_hull_meV_per_atom": 44}, "notes_on_the_results": {"notes": ["No lower state came from starting with parallel or opposed spins."]}}